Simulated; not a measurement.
{"formula": "BaBAsS4", "space_group": "Pnma", "property": "orbital make-up of the electronic states", "method": {"name": "r²SCAN+rVV10, with Löwdin's projections of the states", "program": "our DFT code", "known_error": "In our tests on 61 crystals, our DFT code and VASP agreed within 0.05 eV on a centre and 1 point on a share nine times in ten, but another choice of orbitals often changes a share by 10 to 60% of itself, and typically moves a centre by 0.1 eV, or by 0.3 for an early metal's d and 0.7 for a metal's p."}, "notes": ["Our DFT code projects the states on free atoms' orbitals, made orthogonal by Löwdin's method, and our own script averages over energy, so counts and shares are approximate.", "A shell's centre is the mean energy of the middle 80% of its filled states, over all its element's atoms, and its marks are the means around their 10% and 90% points. Its count includes its share of the bonds, so a formally empty shell has one too.", "Energies are from the valence-band top, and states are counted down to −17 eV. A shell may have gaps between its marks, so its centre is a mean and needn't be a level. Weight in a distant band can pull a mark far out, and the centre too.", "The shares of the highest filled and the lowest empty state are means over any states that are degenerate with them. Those within 0.3 eV can differ, since a flatter band nearby can outweigh that state.", "The rest of the states lies in shells that aren't named, such as most elements' outer s, or in no orbital, as between the atoms. Most metals' empty p shells aren't projected on, so their neighbours' counts and shares take in part of that weight.", "The empty d shell of Ba is projected on for the shares, and not for the counts.", "The d shell of Ba is wide enough to take in part of the neighbours' states, so its weight in the filled states can be too high.", "These states are calculated without spin–orbit coupling, which would split Ba 5p.", "The remaining notes are on the crystal's structure and ground state.", "The gap in r²SCAN+rVV10 is typically 20 to 30% too narrow, by our tests."], "values": {"filled_shells": {"Ba 5p": {"electrons_per_atom": 6.0, "centre_eV": -11.91, "lower_mark_eV": -12.7, "upper_mark_eV": -11.3}, "B 2p": {"electrons_per_atom": 2.3, "centre_eV": null, "lower_mark_eV": null, "upper_mark_eV": -2.3}, "As 4s": {"electrons_per_atom": 1.8, "centre_eV": -9.72, "lower_mark_eV": -14.8, "upper_mark_eV": -2.1}, "As 4p": {"electrons_per_atom": 2.7, "centre_eV": null, "lower_mark_eV": null, "upper_mark_eV": -1.1}, "S 3p": {"electrons_per_atom": 4.7, "centre_eV": -2.23, "lower_mark_eV": -5.8, "upper_mark_eV": -0.4}}, "shares_within_0.3_eV_of_the_valence_band_top_percent": {"S 3p": 86, "As 4p": 5, "As 4s": 4, "Ba 5d": 2, "the rest": 2}, "shares_within_0.3_eV_of_the_conduction_band_bottom_percent": {"As 4p": 37, "S 3p": 25, "B 2p": 14, "Ba 5d": 11, "As 4s": 1, "the rest": 13}, "shares_of_the_highest_filled_state_percent": {"S 3p": 99, "the rest": 1}, "shares_of_the_lowest_empty_state_percent": {"As 4p": 27, "S 3p": 24, "B 2p": 18, "Ba 5d": 13, "As 4s": 4, "the rest": 14}}, "structure": {"cell": {"a": 9.589, "b": 6.13, "c": 11.722}, "sites": [["Ba", "4c", 0.0233, 0.25, 0.1697], ["B", "4c", 0.3095, 0.25, 0.955], ["As", "4c", 0.1967, 0.25, 0.524], ["S", "4c", 0.3416, 0.25, 0.1034], ["S", "4c", 0.4139, 0.25, 0.5872], ["S", "8d", 0.214, 0.5002, 0.3731]], "relaxed_in": "r²SCAN+rVV10", "starting_structure": "a guess, made by putting other elements into another crystal's structure, and relaxing or resizing it with learned potentials"}, "ground_state": {"method": "r²SCAN+rVV10", "program": "our DFT code", "energy_above_hull_meV_per_atom": 0, "magnetic_order": "none"}, "notes_on_the_results": {"notes": ["Part of B 2p lies far down, among the s bands, which pull its lower mark down to −13.1 eV, and can pull its centre too, which comes out at −6.43 eV, so neither is given as a value.", "Part of As 4p lies far down, among the s bands, which pull its lower mark down to −11.5 eV, and can pull its centre too, which comes out at −3.90 eV, so neither is given as a value.", "The highest energy at which Ba 5p holds most of the states is −11.30 eV, and the next band begins 1.85 eV above that."]}, "run_times": {"this_property": ["Our DFT code, r²SCAN+rVV10 single point with density of states, 2 runs (28 atoms, 36 k-points, 270-point k-mesh for the density of states): 51 to 64 s each on 16 vCPUs (AMD EPYC).", "Of these, the runs added for the analysis of the shells (methods run: r²SCAN+rVV10) used 17 vCPU-minutes.", "Of these, the runs added for the analysis of the band edges (methods run: r²SCAN+rVV10) used 14 vCPU-minutes.", "A calculation may also rest on runs that weren't added for it."]}}